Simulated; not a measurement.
{"series": "Substitution in water of CCO[PH:1](=O)[O:2]CC, with 3 further water molecules", "what_changes": "the etchant", "about": "These values are gathered from the members' own records, and the series may have further members that aren't given here. A pair of members is compared in the methods that have both. The methods disagree on it if two put it in opposite orders, each by more than any stated margin, and it's otherwise too close to tell if one is within that margin. Signs are counted likewise. A percentage is null where the mean size is within the margin. Agreement between methods doesn't show that they're right.", "quantities": [{"quantity": "the free-energy barrier at 25 °C, in kJ/mol, as the largest rise from the separate reactants, their complex or an intermediate", "methods_and_checks": ["Each cluster is a free molecule, whose name gives the bond that breaks after a dash, or as atoms 1 and 2 of its SMILES, and one step's rate isn't a film's etch rate. The functionals' values are def2-TZVPD single points by PySCF 2.15.1, in SMD water unless another continuum is named, on B3LYP-D4's structures, which a learned potential proposed, and with B3LYP-D4's vibrations. Any CCSD(T) is Psi4 1.11's DLPNO, with MP2's correction to the basis limit and ωB97M-V's solvation. The separate reactants are the cluster alone, and the etchant with its waters, each at 1 mol/L but for water, which is pure. Every method's barrier is along the path whose top is the lowest found by ωB97M-V, though it may start from a minimum beside that path, and every method's highest free energy is on that same path, which needn't be the lowest by the other methods. These calculations missed their check against measurements. ωB97M-V's barriers are 13 kJ/mol (17%) off on average for molecules in water, and order 49 of 53 clearly different pairs rightly, but its differences are about as far off as the measured ones are large. Against films' etch rates it's 27 kJ/mol (30%) off for Si, Ge and their compounds, and 44 (54%) too low for metals' oxides. It orders only 24 of 35 clear pairs of films rightly, and wrongly makes nitride faster than silica in dilute HF, and Ge slower than Si in H₂O₂.", "Water's own path also runs in such a bath, so a barrier above water's doesn't mean that this etchant slows the step.", {"for": ["H₃O⁺ (hydrolysis)"], "about": "H₃O⁺ has to stay beside the bond, and one of its own few waters attacks, so its barrier is probably higher than in a bath. "}], "members": [{"member": "OH⁻", "note": "Associative.", "ωB97M-V": 66.4, "PBE0-D3(BJ)": 70.9, "r²SCAN-D4": 64.5, "LC-ωPBE-D3(BJ)": 73.6, "CCSD(T)": 71.2, "ωB97M-V in C-PCM": 66.1}, {"member": "H₃O⁺ (hydrolysis)", "note": "Associative.", "PBE0-D3(BJ)": 119.3, "r²SCAN-D4": 117.0, "LC-ωPBE-D3(BJ)": 121.1, "CCSD(T)": 121.2, "ωB97M-V in C-PCM": 114.0}]}, {"quantity": "the path's highest free energy above the separate reactants at 25 °C, in kJ/mol", "methods_and_checks": ["Each cluster is a free molecule, whose name gives the bond that breaks after a dash, or as atoms 1 and 2 of its SMILES, and one step's rate isn't a film's etch rate. The functionals' values are def2-TZVPD single points by PySCF 2.15.1, in SMD water unless another continuum is named, on B3LYP-D4's structures, which a learned potential proposed, and with B3LYP-D4's vibrations. Any CCSD(T) is Psi4 1.11's DLPNO, with MP2's correction to the basis limit and ωB97M-V's solvation. The separate reactants are the cluster alone, and the etchant with its waters, each at 1 mol/L but for water, which is pure. Every method's barrier is along the path whose top is the lowest found by ωB97M-V, though it may start from a minimum beside that path, and every method's highest free energy is on that same path, which needn't be the lowest by the other methods. These calculations missed their check against measurements. ωB97M-V's barriers are 13 kJ/mol (17%) off on average for molecules in water, and order 49 of 53 clearly different pairs rightly, but its differences are about as far off as the measured ones are large. Against films' etch rates it's 27 kJ/mol (30%) off for Si, Ge and their compounds, and 44 (54%) too low for metals' oxides. It orders only 24 of 35 clear pairs of films rightly, and wrongly makes nitride faster than silica in dilute HF, and Ge slower than Si in H₂O₂.", "Water's own path also runs in such a bath, so a barrier above water's doesn't mean that this etchant slows the step.", {"for": ["H₃O⁺ (hydrolysis)"], "about": "H₃O⁺ has to stay beside the bond, and one of its own few waters attacks, so its barrier is probably higher than in a bath. "}], "members": [{"member": "OH⁻", "ωB97M-V": 66.4, "PBE0-D3(BJ)": 70.9, "r²SCAN-D4": 64.5, "LC-ωPBE-D3(BJ)": 73.6, "CCSD(T)": 71.2, "ωB97M-V in C-PCM": 66.1}, {"member": "H₃O⁺ (hydrolysis)", "PBE0-D3(BJ)": 119.3, "r²SCAN-D4": 117.0, "LC-ωPBE-D3(BJ)": 121.1, "CCSD(T)": 121.2, "ωB97M-V in C-PCM": 114.0}]}]}